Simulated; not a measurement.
{"property": "cleavage", "host": "GeO2", "host_structure": "rutile-type", "plane": "(1 0 1)", "series": ["The cleavage of rutile-type GeO2", "The cleavage of rutile-type crystals on (1 0 1)"], "definition": "The work of separation is the energy to part the crystal at a cut, per unit area, and so is the sum of the two new faces' energies. The rigid one moves the two sides apart with no atom relaxed, and the traction is its slope with the opening. The cut is the one with the lowest relaxed work that was found in the plane's own cell, and the lowest work also counts any wider cell that was searched. Griffith's toughness is the stress intensity at which a sharp mode-I crack on this plane releases the lowest work, by anisotropic elasticity in plane strain. It is given as a range over the directions of the crack's front. It leaves out lattice trapping and plastic flow, so a ductile metal's real toughness is far higher. The z axis is the plane's normal, so a slab's upper face is (1 0 1).", "method": "r²SCAN in VASP 6.6.1 (a patched build), on 42 atoms that are 16.9 Å thick, in a cell of 4.42 × 5.27 Å, with about 12.5 Å of vacuum once they're apart. The learned potential PET-MAD ranked 21 cuts of the plane's own cell, and searched the lowest for other forms, in 74 relaxations from shakes and bursts of heat. It searched 3 doubled cells likewise, for reconstructions and stepped cuts, in 3066 more. r²SCAN then relaxed the starts that are listed, and every value and structure here is DFT's. No atom was added or removed, and a reconstruction of a longer period would be missed. Forms in which N or O pairs as in a molecule were left out, where there was any other. Proposed forms in which a layer peels off were left out, since in a metastable crystal they begin another phase. So were clean faces on which the search's heat or hard shakes had put an atom on another element's site, or sunk one metal below another, which takes diffusion. The slab's middle, with 10 of its atoms, was held as in the crystal. The rest was relaxed on 12 k-points, and the energy is on 25 k-points, with Gaussian smearing of 0.07 eV and, where its faces differ, a dipole correction. A relaxation had that only if the slab has a gap and its two vacuum levels differ by over 1 eV. The closed cell has the same points in the plane, and its cut was opened by lengthening its third vector. All values are from plane waves to 600 eV and the PAW datasets Ge_d_GW and O_GW_new. Stresses were corrected for the basis's Pulay stress. Moments, parallel on each face, were tried on the atoms that lose bonds, in the rigid cut and in any low slab with a gap under 0.6 eV. A magnetic state is given if it's over 4 meV lower, so where moments are just setting in, a traction can be too high by a few per cent of the peak. PBEsol and r²SCAN+rVV10 repeated the key energies, and the traction at r²SCAN's peak, as single points on its structures, strained to their own lattices, but for r²SCAN+rVV10, which is on r²SCAN's. HSE06 repeated the relaxed work on the unstrained structures and 12 k-points, with r²SCAN's change to the finer mesh added. The other functionals had the starting moments of r²SCAN's magnetic states, and tried no others. Bader's charges are from critic2. Neighbours are listed out to 2.29 Å, or to 1.22 times the nearest one's distance if that is more, and gaps are those on the k-mesh. There is no spin–orbit coupling, zero-point motion or temperature.", "known_errors": "On the cases calculated so far, the main method missed its check against published measurements, most of them taken from abstracts or at second hand: Griffith's toughness was off by 31% (0.18 MPa√m) at the median of 37 measured planes of brittle crystals, and too low in 25, and the order was right in 92% of the pairs whose measurements differ by over 30%. The plane of lowest toughness was one that is seen to cleave most readily in 36 of 47 crystals. In a sample of planes, a finer k-mesh or a thicker slab moved the work by under 1%, but by 3% where a face reconstructs deeply. Single points in a second code, our DFT code, on the same structures gave most works within 2%, and all within about 4%. With dispersion a slab still attracts its images: twice the vacuum raised such functionals' works by up to 0.013 J/m², which is 3% of a layered crystal's. A harder search of the wider cells was then added wherever a wider form competes, except in metallic elements, but such a plane may have a still lower one. The traction is that of the cut of the lowest rigid work, and on the learned potential another cut's peak is over 10% lower in 4% of planes.", "rigid_work_of_separation_J_per_m2": {"r2SCAN": 5.16, "PBEsol": 4.77, "r2SCAN+rVV10": 5.67}, "relaxed_work_of_separation_J_per_m2": {"r2SCAN": 3.56, "PBEsol": 3.18, "r2SCAN+rVV10": 4.11, "HSE06": 3.1}, "relaxed_work_of_separation_in_a_wider_cell_J_per_m2": {"r2SCAN": 2.72, "PBEsol": 2.36, "r2SCAN+rVV10": 3.32, "HSE06": 2.13}, "agreement_on_the_lowest_work": "The methods span 1.19 J/m², or 45% of their mean size.", "peak_traction_GPa": {"r2SCAN": 47.5, "PBEsol": 44.2, "r2SCAN+rVV10": 49.0}, "agreement_on_the_traction": "The methods span 4.8 GPa, or 10% of their mean size.", "opening_at_the_peak_r2SCAN_ang": 0.4, "Griffith_toughness_r2SCAN_MPa_sqrt_m": [1.05, 1.09], "stiffness_along_the_normal_r2SCAN_GPa": 520, "cut": {"bonds_broken_in_the_cell": "4 Ge–O of 1.88 Å", "outermost_atoms": "2 O on both faces", "gap_between_its_atomic_planes_ang": 0.94, "bonds_broken_per_nm2": 17.2, "rigid_work_per_broken_bond_r2SCAN_eV": 1.88}, "perfect_crystal_r2SCAN": {"space_group": "P4_2/mnm (136)", "conventional_cell_to_which_the_indices_refer": {"a_ang": 4.419, "c_ang": 2.876}, "gap_eV": 2.39, "atoms": [{"element": "O", "neighbours_ang": "2 Ge at 1.881, 1 Ge at 1.912", "bader_charge_e": -1.29}, {"element": "Ge", "neighbours_ang": "4 O at 1.881, 2 O at 1.912", "bader_charge_e": 2.59}]}, "rigid_opening_r2SCAN": {"columns": ["opening_ang", "energy_J_per_m2", "traction_GPa", "gap_eV"], "rows": ["0 | 0.0 | 0.14 | 2.39", "0.15 | 0.282 | 32.9 | 2.18", "0.3 | 0.888 | 45.3 | 1.9", "0.4 | 1.355 | 47.5 | 1.7", "0.45 | 1.59 | 46.8 | 1.61", "0.6 | 2.268 | 43.0 | 1.35", "0.8 | 3.041 | 34.4 | 1.11", "1.05 | 3.76 | 23.6 | 0.94", "1.4 | 4.387 | 13.2 | 0.8", "1.9 | 4.824 | 5.54 | 0.72", "2.6 | 5.054 | 1.75 | 0.74", "3.6 | 5.141 | 0.42 | 0.78", "apart | 5.162 | – | 0.81"]}, "starts_on_the_coarser_mesh_r2SCAN": [{"start": "the rigid cut", "work_J_per_m2": 3.56, "ended": "as the one given"}, {"start": "the potential's lowest", "work_J_per_m2": 3.58}, {"start": "a shake of the best", "work_J_per_m2": 3.56}, {"start": "the potential's lowest", "cells": 2, "work_J_per_m2": 2.72, "ended": "as the one given"}, {"start": "the potential's lowest", "cells": 2, "work_J_per_m2": 3.28}, {"start": "a shake of the best", "cells": 2, "work_J_per_m2": 2.72}], "relaxed_slab_r2SCAN": {"slab_gap_eV": 2.39, "ionisation_energy_of_the_highest_filled_level_which_may_be_a_surface_state_eV": 7.65, "outermost_atoms_of_either_face": [{"element": "O", "depth_ang": 0.0, "moved_outwards_ang": 0.16, "moved_sideways_ang": 0.35, "neighbours_ang": "1 Ge at 1.752, 1 Ge at 1.810", "bader_charge_e": -1.2}, {"element": "Ge", "depth_ang": 0.88, "moved_outwards_ang": 0.02, "moved_sideways_ang": 0.5, "neighbours_ang": "1 O at 1.752, 2 O at 1.805, 1 O at 1.819", "bader_charge_e": 2.44}, {"element": "O", "depth_ang": 1.57, "moved_outwards_ang": 0.07, "moved_sideways_ang": 0.08, "neighbours_ang": "1 Ge at 1.801, 1 Ge at 1.885", "bader_charge_e": -1.23}], "structure": {"cell_ang": [[4.419, 0.0, 0.0], [0.0, 5.272, 0.0], [0.0, 0.0, 28.4]], "atoms_ang": ["O -2.941 2.242 6.092", "O -3.687 -0.394 6.092", "Ge 0.400 -1.873 6.971", "Ge -2.609 0.763 6.971", "O -1.432 -0.415 7.658", "O -0.777 2.221 7.658", "O -3.150 0.957 8.697", "O -3.478 -1.679 8.697", "Ge -0.046 -3.135 9.393", "Ge -2.163 -0.499 9.393", "O -1.323 -1.993 10.145", "O -0.886 0.643 10.145", "O -3.067 -0.580 11.062", "O -3.560 -3.217 11.062", "Ge 0.010 -4.711 11.810", "Ge -2.219 -2.075 11.810", "O -1.352 -3.575 12.547", "O -0.857 -0.938 12.547", "O -3.066 -2.138 13.482", "O -3.561 -4.774 13.482", "Ge 0.000 -6.277 14.219", "Ge -2.209 -3.641 14.219", "O -1.352 -5.144 14.957", "O -0.857 -2.508 14.957", "O -3.066 -3.707 15.892", "O -3.561 -6.343 15.892", "Ge -0.010 -7.843 16.629", "Ge -2.199 -5.207 16.629", "O -1.351 -6.701 17.377", "O -0.858 -4.065 17.377", "O -3.095 -5.289 18.294", "O -3.532 -7.925 18.294", "Ge 0.046 -9.419 19.046", "Ge -2.256 -6.782 19.046", "O -1.269 -8.239 19.742", "O -0.941 -5.603 19.742", "O -2.986 -6.867 20.781", "O -3.642 -9.503 20.781", "Ge -0.400 -10.681 21.467", "Ge -1.809 -8.045 21.467", "O -1.478 -9.524 22.347", "O -0.732 -6.888 22.347"]}}, "slab_in_the_wider_cell_r2SCAN": {"cell": "5.27 × 8.84 Å", "sort": "a reconstruction of the same cut", "slab_gap_eV": 2.01, "ionisation_energy_of_the_highest_filled_level_which_may_be_a_surface_state_eV": 7.62, "outermost_atoms_of_either_face": [{"element": "O", "depth_ang": 0.0, "neighbours_ang": "2 Ge at 1.742", "bader_charge_e": -1.23}, {"element": "O", "depth_ang": 0.77, "neighbours_ang": "1 Ge at 1.734, 1 Ge at 1.787", "bader_charge_e": -1.22}, {"element": "Ge", "depth_ang": 0.86, "neighbours_ang": "3 O at 1.741, 1 O at 1.787", "bader_charge_e": 2.48}, {"element": "Ge", "depth_ang": 2.33, "neighbours_ang": "1 O at 1.734, 1 O at 1.768, 1 O at 1.824, 1 O at 1.921, 1 O at 2.123", "bader_charge_e": 2.47}, {"element": "Ge", "depth_ang": 2.33, "neighbours_ang": "1 O at 1.734, 1 O at 1.768, 1 O at 1.824, 1 O at 1.921, 1 O at 2.122", "bader_charge_e": 2.47}], "structure": {"cell_ang": [[0.0, 5.272, 0.0], [-8.837, 0.0, 0.0], [0.0, 0.0, 28.4]], "atoms_ang": ["O -3.100 2.427 6.063", "O -5.830 -2.000 5.293", "Ge 0.132 -0.127 7.618", "Ge -2.340 2.510 7.618", "O -1.493 -0.819 7.711", "O -0.716 1.818 7.712", "O -3.095 1.063 8.631", "O -3.414 -1.758 8.699", "Ge 0.073 -3.040 9.413", "Ge -2.281 -0.403 9.413", "O -1.318 -1.992 10.126", "O -0.890 0.644 10.126", "O -3.089 -0.576 11.068", "O -3.573 -3.215 11.066", "Ge 0.007 -4.731 11.791", "Ge -2.216 -2.095 11.791", "O -1.352 -3.575 12.546", "O -0.857 -0.939 12.546", "O -3.066 -2.139 13.482", "O -3.561 -4.775 13.482", "Ge 0.000 -6.278 14.219", "Ge -2.209 -3.642 14.219", "O -1.352 -5.145 14.957", "O -0.857 -2.508 14.957", "O -3.066 -3.708 15.892", "O -3.561 -6.344 15.892", "Ge -0.007 -7.824 16.647", "Ge -2.211 -5.230 16.612", "O -1.364 -6.705 17.372", "O -0.880 -4.072 17.371", "O -3.082 -5.269 18.280", "O -3.546 -7.905 18.281", "Ge -0.073 -9.515 19.026", "Ge -2.314 -6.769 19.073", "O -1.205 -8.160 19.740", "O -0.887 -5.709 19.808", "O -3.184 -6.695 20.636", "O -3.444 -9.331 20.636", "Ge -0.131 -12.429 20.820", "Ge -2.647 -6.753 22.289", "O -3.621 -7.919 23.146", "O -0.891 -7.074 22.376", "O 3.621 0.636 5.293", "O 0.892 -0.209 6.062", "Ge 3.981 -3.166 6.150", "Ge 2.648 -0.530 6.150", "O 3.184 -0.588 7.803", "O 3.444 2.048 7.803", "O 1.205 0.877 8.699", "O 0.887 -1.574 8.631", "Ge 4.314 -3.150 9.365", "Ge 2.314 -0.514 9.365", "O 3.082 -2.014 10.158", "O 3.547 0.622 10.158", "O 1.364 -0.578 11.066", "O 0.880 -3.212 11.068", "Ge 4.417 -4.689 11.826", "Ge 2.211 -2.053 11.826", "O 3.066 -3.575 12.546", "O 3.561 -0.939 12.546", "O 1.352 -2.139 13.482", "O 0.857 -4.775 13.482", "Ge 4.419 -6.278 14.219", "Ge 2.209 -3.642 14.219", "O 3.066 -5.145 14.957", "O 3.561 -2.508 14.957", "O 1.352 -3.708 15.892", "O 0.857 -6.344 15.892", "Ge 4.420 -7.866 16.613", "Ge 2.216 -5.188 16.648", "O 3.089 -6.708 17.371", "O 3.573 -4.069 17.372", "O 1.318 -5.291 18.313", "O 0.891 -7.927 18.312", "Ge 4.523 -9.405 19.074", "Ge 2.281 -6.880 19.026", "O 3.096 -8.346 19.807", "O 3.414 -5.525 19.740", "O 1.493 -6.465 20.727", "O 0.716 -9.101 20.727", "Ge 4.856 -9.389 22.289", "Ge 2.340 -9.793 20.820", "O 3.101 -9.711 22.376", "O 5.830 -5.283 23.146"]}}, "run_times": ["r²SCAN relaxation of the crystal, in VASP (6 atoms): 250 s on 16 vCPUs (AMD EPYC).", "a search of cuts and their faces on the learned potential PET-MAD (42 atoms): 215 s on 16 vCPUs (AMD EPYC).", "r²SCAN relaxation of a slab, in VASP, 9 runs (42 to 84 atoms): 694 to 7,075 s each on 32 vCPUs (AMD EPYC, Intel Xeon).", "r²SCAN relaxation of a slab, from a shake, in VASP, 2 runs (42 to 84 atoms): 3,362 to 6,098 s each on 32 vCPUs (AMD EPYC, Intel Xeon).", "r²SCAN single point of the closed cell, in VASP, 2 runs (42 atoms): 321 to 525 s each on 32 vCPUs (AMD EPYC).", "r²SCAN single point of a slab, in VASP, 7 runs (42 to 84 atoms): 225 to 3,305 s each on 32 vCPUs (AMD EPYC, Intel Xeon).", "r²SCAN single point of a partly opened cut, in VASP, 11 runs (42 atoms): 210 to 542 s each on 32 vCPUs (AMD EPYC, Intel Xeon).", "PBEsol relaxation of the crystal, in VASP (6 atoms): 48 s on 16 vCPUs (AMD EPYC).", "PBEsol single point of the closed cell, in VASP (42 atoms): 194 s on 32 vCPUs (AMD EPYC).", "PBEsol single point of a slab, in VASP, 4 runs (42 to 84 atoms): 320 to 2,662 s each on 32 vCPUs (AMD EPYC).", "PBEsol single point of a partly opened cut, in VASP (42 atoms): 243 s on 32 vCPUs (Intel Xeon).", "r²SCAN+rVV10 single point of the closed cell, in VASP (42 atoms): 167 s on 32 vCPUs (AMD EPYC).", "r²SCAN+rVV10 single point of a slab, in VASP, 4 runs (42 to 84 atoms): 265 to 2,417 s each on 32 vCPUs (AMD EPYC, Intel Xeon).", "r²SCAN+rVV10 single point of a partly opened cut, in VASP (42 atoms): 269 s on 32 vCPUs (Intel Xeon).", "HSE06 single point of the closed cell, in VASP (42 atoms): 7,972 s on 32 vCPUs (AMD EPYC).", "HSE06 single point of a slab, in VASP, 3 runs (42 to 84 atoms): 9,488 to 24,046 s each on 32 vCPUs (AMD EPYC, Intel Xeon).", "a search of faces in a wider cell on the learned potential PET-MAD, 6 runs (84 atoms): 1,663 to 8,161 s each on 16 vCPUs (AMD EPYC).", "r²SCAN phonons and stiffness of the unstrained crystal, in VASP (24 atoms): 559 s on 32 vCPUs (AMD EPYC)."]}